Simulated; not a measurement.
{"material": "amorphous Si₅₆Y₄₄ oxide", "family": "silicate, aluminate and oxynitride glasses", "design": {"Al": 0, "Mg": 0, "Sr": 0, "La": 0, "Y": 44, "Sc": 0, "Ta": 0, "Ti": 0, "nitrogen": 0}, "nominal_atomic_percent": {"Si": 20.14, "Y": 15.83, "O": 64.03}, "method": "One small cell of this glass, which a learned potential quenched from the melt. r²SCAN in the DFT code relaxed the atoms without spin, in a cell whose volume the potential had set, and HSE06 was run on the result. A gap lies between a cell's highest filled and lowest empty levels at Γ, so tail and defect states count. The formation energy is from the elements' crystals and O₂ and N₂ molecules, with no correction. The quench is many orders of magnitude faster than any real melt's, and the glass has no hydrogen or pores, so a deposited film may be denser or lighter. This composition may crystallise or unmix when it is really melted.", "check_against_measurements": "None of these values has been checked against measurements.", "atoms_in_the_cell": {"O": 50, "Si": 16, "Y": 12}, "shows_crystalline_order": false, "formation_energy_ev_per_atom": -3.297, "r2scan_gap_ev": 5.064, "hse06_gap_ev": 6.159, "relaxation": {"converged": true, "steps": 7, "energy_change_ev": -0.102, "largest_force_left_ev_per_angstrom": 0.018}, "structure_from_the_learned_potential": {"cubic_cell_side_angstrom": 10.219, "positions_angstrom": {"O": [[2.951, 4.407, 1.408], [5.572, 0.704, 3.059], [0.178, 5.002, 7.632], [2.486, 6.924, 0.821], [3.76, 0.975, 5.615], [0.83, 8.585, 4.092], [6.261, 5.793, 4.967], [8.428, 7.886, 4.345], [4.294, 2.783, 8.68], [5.31, 4.509, 6.903], [6.164, 9.842, 8.602], [8.395, 0.993, 7.641], [8.968, 1.841, 5.249], [10.065, 7.101, 6.192], [0.874, 7.367, 8.991], [9.43, 4.749, 10.123], [5.008, 2.87, 1.858], [7.187, 6.535, 7.231], [1.629, 1.006, 4.248], [1.021, 1.716, 8.626], [3.402, 5.317, 8.558], [2.031, 9.309, 7.062], [5.391, 9.361, 0.932], [6.349, 3.16, 4.108], [5.85, 8.362, 3.29], [2.439, 1.93, 1.567], [9.556, 9.595, 6.062], [8.655, 9.743, 2.111], [10.068, 6.845, 1.255], [2.041, 2.774, 6.227], [8.675, 8.912, 8.815], [3.347, 6.208, 3.286], [3.392, 9.446, 2.816], [5.866, 4.93, 9.348], [10.019, 1.5, 1.21], [4.977, 6.2, 1.249], [6.993, 10.097, 5.682], [3.595, 9.738, 9.117], [1.008, 9.143, 0.496], [0.095, 4.548, 5.121], [7.648, 2.101, 2.219], [8.197, 5.514, 2.426], [7.806, 0.879, 10.154], [3.257, 3.143, 3.851], [7.307, 6.907, 0.124], [5.001, 7.566, 9.245], [7.959, 4.122, 6.337], [0.138, 4.14, 2.198], [2.189, 6.025, 6.111], [4.257, 7.673, 5.971]], "Si": [[7.723, 0.006, 8.811], [9.476, 5.256, 1.459], [5.017, 9.203, 9.581], [1.076, 7.545, 0.392], [6.114, 2.197, 2.876], [3.435, 3.022, 2.178], [4.633, 4.315, 8.434], [8.379, 0.553, 5.994], [9.802, 8.287, 5.071], [3.438, 5.968, 1.726], [4.979, 9.511, 2.53], [6.768, 5.179, 6.405], [0.621, 5.638, 6.182], [5.819, 6.367, 10.089], [2.66, 2.003, 4.946], [8.508, 0.955, 1.399]], "Y": [[4.018, 5.349, 5.064], [2.826, 9.139, 5.008], [3.138, 1.281, 7.774], [7.742, 7.738, 2.239], [10.065, 2.958, 6.886], [3.019, 7.321, 7.867], [0.503, 9.718, 8.497], [1.196, 0.095, 2.34], [8.461, 3.832, 4.032], [6.407, 8.043, 5.496], [8.921, 6.484, 8.648], [0.937, 3.115, 0.329]]}}, "structure_relaxed_by_dft": {"cubic_cell_side_angstrom": 10.219, "positions_angstrom": {"O": [[2.993, 4.401, 1.424], [5.601, 0.668, 3.053], [0.168, 5.015, 7.622], [2.453, 6.903, 0.822], [3.745, 0.945, 5.608], [0.81, 8.585, 4.082], [6.226, 5.782, 4.979], [8.413, 7.88, 4.353], [4.254, 2.798, 8.709], [5.279, 4.517, 6.922], [6.151, 9.846, 8.616], [8.398, 0.973, 7.646], [8.977, 1.852, 5.259], [10.036, 7.114, 6.195], [0.862, 7.379, 8.99], [9.409, 4.773, 10.118], [5.032, 2.837, 1.851], [7.17, 6.519, 7.24], [1.612, 1.028, 4.241], [1.017, 1.726, 8.587], [3.385, 5.333, 8.586], [1.995, 9.319, 7.05], [5.391, 9.341, 0.926], [6.376, 3.104, 4.112], [5.848, 8.339, 3.279], [2.455, 1.929, 1.554], [9.551, 9.618, 6.042], [8.732, 9.759, 2.122], [10.028, 6.888, 1.231], [2.085, 2.775, 6.231], [8.649, 8.868, 8.769], [3.319, 6.24, 3.292], [3.396, 9.441, 2.81], [5.855, 4.915, 9.374], [10.041, 1.535, 1.205], [4.957, 6.226, 1.256], [6.972, 10.104, 5.693], [3.595, 9.644, 9.073], [1.024, 9.169, 0.487], [0.12, 4.561, 5.119], [7.667, 2.088, 2.199], [8.235, 5.511, 2.449], [7.853, 0.821, 10.152], [3.298, 3.122, 3.85], [7.3, 6.903, 0.151], [5.024, 7.537, 9.227], [7.951, 4.137, 6.326], [0.215, 4.185, 2.143], [2.169, 6.083, 6.134], [4.249, 7.687, 5.997]], "Si": [[7.717, 10.192, 8.797], [9.486, 5.272, 1.451], [5.02, 9.163, 9.581], [1.053, 7.57, 0.386], [6.139, 2.171, 2.864], [3.465, 3.009, 2.181], [4.614, 4.326, 8.456], [8.357, 0.558, 5.993], [9.787, 8.3, 5.071], [3.425, 5.975, 1.74], [4.98, 9.492, 2.524], [6.741, 5.169, 6.41], [0.612, 5.665, 6.182], [5.818, 6.349, 10.107], [2.674, 1.995, 4.939], [8.543, 0.956, 1.39]], "Y": [[3.983, 5.379, 5.078], [2.798, 9.126, 5.013], [3.163, 1.266, 7.761], [7.772, 7.757, 2.251], [10.104, 2.968, 6.88], [3.023, 7.361, 7.904], [0.47, 9.734, 8.474], [1.194, 0.11, 2.353], [8.441, 3.83, 4.063], [6.395, 8.032, 5.498], [8.901, 6.48, 8.651], [0.975, 3.143, 0.329]]}}, "run_times": ["a learned potential's quench at 7 K/ps in LAMMPS, 4 melts to a run, 4 runs (403 atoms): 3,274 to 4,051 s each on 4 vCPUs (AMD EPYC).", "a learned potential's quench of 6 small cells in LAMMPS (78 atoms): 180 s on 4 vCPUs (AMD EPYC).", "r²SCAN relaxation, 6 runs (78 to 83 atoms): 26 to 98 s each on 16 vCPUs (Intel Xeon).", "r²SCAN single point, 6 runs (78 to 83 atoms): 7 to 13 s each on 16 vCPUs (Intel Xeon).", "HSE06 single point, 6 runs (78 to 83 atoms): 17 to 42 s each on 16 vCPUs (Intel Xeon)."]}